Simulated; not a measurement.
{"formula": "Ba5Pt2AlO11", "space_group": "Pnma", "property": "magnetic ground state among collinear orders", "method": {"name": "r²SCAN", "program": "dft", "known_error": "On oxides and halides that come out as metals without a U in our tests, it told rightly whether a magnet has a net moment or is an antiferromagnet in 25 of 44, and gave moments to 32 of 38 that have no magnetic order. Its competing phases and elements may have used any of our builds. Put on one zero, their energies agreed within 0.13 meV per atom in nine of ten, but about one magnetic run in fifty ended in another state."}, "notes": ["The moments are spins alone, and a site's is that within a sphere whose radius is about 0.4 of its atom's shortest bond.", "A label such as Pt1 counts that element's sites, in the structure's order.", "The values with spin–orbit coupling rest on a further run, with no atom moved and the spins started along c. All the others leave it out.", "Without a U, r²SCAN can turn an insulating oxide or halide with moments into a metal.", "r²SCAN can give a metal moments that are too large, or that the real one lacks, and can choose the wrong order."], "caution": "Some of these results are doubtful; see the notes after them.", "values": {"magnetic_order": "ferromagnetic", "kind_of_order_is_decided_in_this_method": false, "net_moment_μB_per_formula_unit": 1.0, "magnetisation_T": 0.038, "site_moments_μB": {"Pt1": 0.24, "Pt2": 0.06, "O1": 0.14, "O4": 0.05, "O5": 0.05, "O6": 0.03, "O7": 0.11}, "spin_polarisation_at_fermi_level_percent": -98, "whole_band_gap_of_the_insulating_spin_eV": 2.64, "with_spin_orbit": {"sizes_of_spin_moments_μB": {"Pt": 0.07}, "net_spin_moment_μB_per_formula_unit": 0.38}, "without_it_on_the_same_k_points": {"sizes_of_spin_moments_μB": {"Pt": {"from": 0.06, "to": 0.24}}, "net_spin_moment_μB_per_formula_unit": 1.0}, "list_of_orders": [{"order": "parallel spins", "energy_meV_per_magnetic_atom": 0}, {"order": "spins opposed in none of the Pt1–Pt1 pairs at 5.76 Å, none at 5.96 Å and all at 9.34 Å", "energy_meV_per_magnetic_atom": 1.0}, {"order": "spins opposed in none of the Pt1–Pt1 pairs at 5.76 Å, all at 5.96 Å and half at 9.34 Å", "energy_meV_per_magnetic_atom": 14.7}, {"order": "spins opposed in all of the Pt1–Pt1 pairs at 5.76 Å, half at 5.96 Å and half at 9.34 Å", "energy_meV_per_magnetic_atom": 15.9}]}, "structure": {"cell": {"a": 18.922, "b": 5.764, "c": 11.131}, "sites": [["Ba", "4c", 0.0281, 0.25, 0.1034], ["Ba", "4c", 0.0693, 0.25, 0.4748], ["Ba", "4c", 0.2471, 0.25, 0.8806], ["Ba", "4c", 0.326, 0.25, 0.5524], ["Ba", "4c", 0.3621, 0.25, 0.1957], ["Pt", "4c", 0.067, 0.25, 0.7952], ["Pt", "4c", 0.4323, 0.25, 0.7979], ["Al", "4c", 0.1906, 0.25, 0.2458], ["O", "4c", 0.1512, 0.25, 0.6904], ["O", "4c", 0.2302, 0.25, 0.1048], ["O", "4c", 0.251, 0.25, 0.3626], ["O", "4c", 0.4056, 0.25, 0.9702], ["O", "4c", 0.4701, 0.25, 0.6239], ["O", "8d", 0.0123, 0.0231, 0.6827], ["O", "8d", 0.102, 0.0143, 0.9057], ["O", "8d", 0.1386, 0.5012, 0.2587]], "relaxed_in": "r²SCAN", "starting_structure": "a guess, made by putting other elements into another crystal's structure, and relaxing or resizing it with learned potentials"}, "ground_state": {"method": "r²SCAN", "program": "dft", "energy_above_hull_meV_per_atom": 0}, "notes_on_the_results": {"notes": ["By their coarse meshes of k-points, the list's energies can be several meV off.", "The polarisation is averaged over about 0.1 eV, and is negative since it favours the minority spin.", "The magnetic order is undecided, since the lowest states are too close to rank with confidence. One of them has opposed spins and no net moment, and the values are for another.", "This is the lowest state found from ten collinear starts. The list's distances and energies, per magnetic atom, are from rougher runs with fewer k-points, on the structure relaxed from parallel spins. With the full k-points, and relaxed only where that promised a gain, the best other state lies 1.2 meV per magnetic atom higher. The list leaves out further states, from +17.5 up. The atoms that count as magnetic here are half of the Pt.", "The ground state's Fermi level lies about 0.1 eV below a gap of about 2.4 eV, with 4 holes between them for every 76 atoms. It is a half-metal, with its gap in the majority spin."]}}